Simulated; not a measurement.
{"what": "One H atom of 25 eV hits bare Si(100), with buckled dimers (p(2×2)), after adding 10.2 Cl per nm², along the normal, as an ion from a plasma would", "aimed_at": "a point 0.1 Å from the highest Si atom", "series": "Other records change one of the energy, the projectile, the angle, the aim and the surface.", "method": "Born–Oppenheimer dynamics on r²SCAN forces from plane-wave PAW DFT in VASP, at a cutoff of 400 eV, with the PAW files Si_GW, H_GW and Cl_h, the Γ point, Gaussian smearing of 0.08 eV and no dipole correction. Our script moved the atoms by velocity Verlet, with a varying time step. The slab was relaxed in r²SCAN, to forces of 0.03 eV/Å, and starts at rest, with no thermal or zero-point motion. The H arrives as a neutral atom with 25 eV far from the surface, and stands for an ion that has been neutralised on its way in. It starts spin-polarised, and the total spin is free to change. The atoms at the slab's back are on weak springs, with friction and a mass of at least 16 daltons, so that they take up the shock as a deep solid would. Atoms over 6.1 Å to the side of the first contact have a weaker friction, which takes up what would have spread sideways, unless the projectile has touched them or they're off their sites. Spin-polarised states are tried as atoms come loose. They're also tried every 70 steps while a bond is broken. If a trial's state is lower, and the atom or group that gains the moment is loose, that gets the difference back as motion, having been pulled back by too high a state. Otherwise the difference is lost. Whatever comes clear of the slab is taken out of the cell, and its energy is corrected for the rest of its way by calculating it and the slab apart. The run ends 60 fs after the last atom had 1 eV or was on its way out, or at a limit of time or steps. It goes on for up to 510 fs after the hardest collision while a halogen, or a projectile heavier than He, is driven in and most of the energy is potential, since it may then rebound. If a bond has changed, an atom other than H is over 2 Å from its place, or the slab has gained or lost an atom, it's then relaxed with its back held, which is a sudden quench.", "surface": "The slab was cut from the bulk crystal, with 7 atomic layers and an H-capped back. The lowest 2 layers and their H are held. The p(2×2) buckling stands in for the real face's closely related c(4×2). The modified layer is the lowest of 11,095 structures that a search on learned potentials tried, of which r²SCAN+rVV10 in our DFT code relaxed and ranked the best. It needn't be the form that a plasma leaves. For this impact it was repeated sideways, to 2 times the area and thickened by 2.7 Å of its crystal. The cell is Si₁₄₄Cl₂₄H₃₂, over 236 Å², and 15.7 Å thick. Here only 64 atoms count as its back, and the rest are free. Before the impact, as judged by distance, 24 of the cell's 24 Cl atoms are already bonded to the host (as 14 SiCl, 2 SiCl₂ and 2 SiCl₃).", "known_errors": "This is one trajectory, and no yield or mean. The first collision changes smoothly with the aim and the energy, but what leaves and what damage stays can change wholly with a shift of a few tenths of an Å, as a real surface's vibrations would bring. The surface is undamaged, where one under a plasma is soon disordered. The electrons stay in their ground state, so an ion's neutralisation energy and any heating of the electrons are left out. Along the part of its path that lies no more than 1 Å outside the slab, Lindhard and Scharff's formula puts the projectile's loss to them at 0.5 eV (2% of its energy), which is only a rough guide for so slow an atom. The usual cells' sizes and frictions were tested with the learned potential NEP89 and a ZBL repulsion, on 780 impacts of Ar at 25 to 75 eV on 13 surfaces, against cells of about 800 to 1,500 atoms, which for the amorphous ones were wider but no deeper. The projectile's fate was the same in 97%, and the energy that it kept differed by a mean 0.4% of the impact's. Where either cell lost an atom off its top, both lost as many in about 70%. The counts of broken bonds differed by 28% of their mean. This sort of impact hasn't been checked against measurements.", "depths": "Depths count down from the host's top, which is the highest atom of its own elements in the slab at rest, outside any loose molecule, and are negative above that. Bonds are judged by distance.", "first_atoms_near_the_line_of_flight_in_r²SCAN": [{"atom": "Cl", "depth_Å": -1.03, "off_the_line_by_Å": 1.85, "bonded_to": "1 Si", "its_shortest_bond_Å": 2.04, "Bader_charge_e": -0.72}, {"atom": "Si", "depth_Å": 0.0, "off_the_line_by_Å": 0.1, "bonded_to": "1 Si and 3 Cl", "its_shortest_bond_Å": 2.04, "Bader_charge_e": 2.1}, {"atom": "Cl", "depth_Å": -0.64, "off_the_line_by_Å": 1.93, "bonded_to": "1 Si", "its_shortest_bond_Å": 2.04, "Bader_charge_e": -0.73}, {"atom": "Cl", "depth_Å": -0.57, "off_the_line_by_Å": 1.87, "bonded_to": "1 Si", "its_shortest_bond_Å": 2.04, "Bader_charge_e": -0.73}], "outcome_in_r²SCAN": "The H is reflected, and keeps 22.01 eV (88.1% of its energy). Nothing else leaves within 77 fs. No bond is left broken or new.", "the_trajectory_in_r²SCAN": {"fs": 77, "steps": 100, "the_projectile's_greatest_depth_Å": -0.67, "its_closest_approaches_Å": {"Cl": 1.73, "Si": 0.7}, "what_came_clear": [{"what": "H", "through": "the top", "clear_after_fs": 10, "kinetic_energy_far_away_eV": 22.01, "degrees_from_the_normal": 24, "turned_by_degrees": 156, "cost_of_the_rest_of_its_way_when_taken_out_eV": 0.02}], "greatest_kinetic_energy_of_one_of_the_slab's_atoms_eV": {"Si": {"in_the_trajectory": 2.86, "from_a_head-on_collision_of_two_free_atoms": 3.34}, "Cl": {"in_the_trajectory": 0.28, "from_a_head-on_collision_of_two_free_atoms": 2.69}}, "where_the_energy_is_at_the_end_eV": {"the_motion_of_all_that_left": 22.01, "the_motion_of_all_that_stayed": 1.27, "potential_energy": 1.66, "taken_up_by_friction": 0.0, "lost_by_the_total's_error": 0.05}, "some_steps": {"columns": ["fs", "the projectile's depth, Å", "its kinetic energy, eV", "its nearest atom, Å", "the slab's kinetic energy, eV", "the potential energy, eV"], "rows": [[0.1, -3.39, 25.03, "Cl 3.00", 0.0, -0.03], [1.0, -2.76, 24.96, "Cl 2.53", 0.0, 0.04], [2.0, -2.13, 24.63, "Si 2.14", 0.0, 0.35], [2.9, -1.5, 23.9, "Si 1.51", 0.0, 1.07], [3.9, -0.88, 14.45, "Si 0.89", 0.04, 10.42], [4.6, -0.67, 0.87, "Si 0.70", 0.93, 23.39], [5.5, -0.99, 17.82, "Si 1.10", 2.72, 4.4], [6.6, -1.57, 21.11, "Si 1.78", 2.86, 1.02], [7.5, -2.14, 21.72, "Cl 2.07", 2.76, 0.5], [8.5, -2.71, 21.99, "Cl 2.48", 2.63, 0.35], [9.5, -3.29, 22.04, "Cl 2.96", 2.45, 0.48], [50.1, null, null, null, 0.79, 2.17]]}}, "the_hardest_collision": {"about": "The step with the greatest force on the projectile, before anything had left. Its potential energy counts from the slab at rest and the projectile far away, and is a single point in each method on r²SCAN's structures. ", "fs": 4.6, "depth_Å": -0.67, "nearest_atom": "Si", "distance_Å": 0.7, "r²SCAN_force_eV_per_Å": 97.7, "the_projectile's_kinetic_energy_eV": 0.87, "potential_energy_eV": {"r²SCAN": 23.39, "r²SCAN+rVV10": 23.38, "PBEsol": 23.22, "RPBE": 23.59}, "the_methods'_spread": "0.37 eV, which is 1% of the impact's energy"}, "starting_structure": {"about": "36 atoms at and beneath the first contact, relaxed in r²SCAN. All places are in Cartesian Å, with x and y from the aim, and z from the host's top. The line of flight crosses x = y = 0 at z = 0.00.", "cell": [[10.872, 10.872, 0.0], [-10.872, 10.872, 0.0], [0.0, 0.0, 29.7]], "r²SCAN_gap_on_these_k-points_eV": 1.4, "atoms": ["Cl -1.82 0.33 1.03", "Cl 0.68 -1.80 0.64", "Cl 1.19 1.45 0.57", "Si -0.09 -0.03 0.00", "Cl -3.00 -2.37 -0.66", "Cl -2.00 3.22 -1.08", "Cl 3.78 -2.43 -1.07", "Cl 2.01 4.76 -1.21", "Cl 2.01 -6.12 -1.21", "Cl -4.93 0.73 -1.24", "Cl 5.94 0.73 -1.24", "Cl -0.28 -3.96 -1.95", "Si -0.70 -0.04 -2.31", "Cl 2.37 1.11 -2.42", "Si -2.56 -1.58 -2.52", "Si 1.04 -5.30 -2.82", "Si 1.04 5.57 -2.82", "Si -1.42 2.29 -2.83", "Si -4.78 -4.54 -2.99", "Si 4.25 -2.98 -3.00", "Si -4.27 -0.05 -3.03", "Cl 4.36 3.29 -3.03", "Si -2.94 -3.50 -4.05", "Si -0.29 4.08 -4.06", "Si 2.46 -3.95 -4.17", "Si -3.08 1.56 -4.27", "Si 5.06 -1.20 -4.30", "Si -5.81 -1.20 -4.30", "Si 0.24 -0.55 -4.39", "Si 1.97 1.06 -4.46", "Si 1.16 -2.46 -5.47", "Si 1.08 2.93 -5.58", "Si -1.61 0.29 -5.65", "Si 3.77 0.19 -5.64", "Si 2.46 -1.17 -6.99", "Si -0.29 1.66 -7.01"]}, "run_times": ["r²SCAN relaxation in VASP (200 atoms): 1,520 s on 32 vCPUs (AMD EPYC).", "single points of a free atom or molecule in VASP, in several spin states (r²SCAN) (1 atoms): 30 s on 16 vCPUs (AMD EPYC).", "a leg of a r²SCAN trajectory in VASP, 3 runs (201 atoms): 2,671 to 7,404 s each on 32 vCPUs (AMD EPYC, Intel Xeon).", "single points in VASP (r²SCAN, r²SCAN+rVV10, PBEsol, RPBE), 2 runs (200 to 201 atoms): 760 to 1,068 s each on 32 vCPUs (AMD EPYC, Intel Xeon).", "single points of a free atom or molecule in VASP, in several spin states (r²SCAN, r²SCAN+rVV10, PBEsol, RPBE) (1 atoms): 65 s on 16 vCPUs (AMD EPYC).", "r²SCAN single point in VASP, with Bader's charges by critic2 (200 atoms): 354 s on 32 vCPUs (Intel Xeon).", "single points in VASP, with no result as it ran out of memory, 2 runs: 343 to 914 s each on 32 vCPUs (AMD EPYC, Intel Xeon).", "single points in VASP (r²SCAN, HSE06), 2 runs (200 to 201 atoms): 193 to 477 s each on 60 vCPUs (AMD EPYC, Intel Xeon).", "single points of a free atom or molecule in VASP, in several spin states (r²SCAN, HSE06) (1 atoms): 119 s on 16 vCPUs (AMD EPYC)."]}